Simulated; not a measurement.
{"formula": "Fr6SnCl8", "space_group": "R-3", "property": "effective masses", "method": {"name": "r²SCAN+rVV10 without spin–orbit coupling or phonons, as the bare bands' conductivity masses, averaged over each edge's carriers at 300 K", "program": "The DFT code and BoltzTraP2 26.3.1"}, "notes": ["A carrier's mass is the harmonic mean over directions.", "The distance to the next band is the least at one k-point, among the states within 0.1 eV of the edge.", "A density-of-states mass gives the effective density of states at 300 K, and can lie under the conductivity mass where a band isn't parabolic.", "Coordinates of k are in the reciprocal axes of the conventional cell.", "The remaining notes are on the crystal's structure and ground state.", "Nearly all the compounds of Fr from which the hull is built are copies of like elements' compounds, so a missing competing phase is likelier than usual.", "The gap of a halide in r²SCAN+rVV10 is typically 25 to 35% too narrow, by our tests."], "caution": "Some of these results are doubtful; see the notes after them.", "structure": {"cell": {"a": 10.048, "c": 20.325}, "sites": [["Fr", "18f", 0.0182, 0.4098, 0.9154], ["Sn", "3a", 0, 0, 0], ["Cl", "6c", 0, 0, 0.3448], ["Cl", "18f", 0.0085, 0.2409, 0.0782]], "relaxed_in": "r²SCAN+rVV10", "starting_structure": "a guess, made by putting other elements into another crystal's structure, with its cell estimated from like compounds, by learned potentials and a fit to DFT's volumes"}, "values": {"electron_mass_mₑ": 1.5, "electron_masses_by_direction_mₑ": {"in the ab plane": 1.2, "along c": 2.6}, "electron_density_of_states_mass_mₑ": 1.4, "effective_density_of_conduction_states_at_300_K_per_cm3": 4.3e+19, "conduction_bottom_at": "Γ", "distance_to_the_next_conduction_band_eV": 0.33, "hole_mass_mₑ": 23, "hole_masses_by_direction_mₑ": {"in the ab plane": 19, "along c": 41}, "hole_density_of_states_mass_mₑ": 12, "effective_density_of_valence_states_at_300_K_per_cm3": 9.8e+20, "valence_top_at": "near k = (0, 0, 1)", "distance_to_the_next_valence_band_eV": 1.16}, "ground_state": {"method": "r²SCAN+rVV10", "program": "dft", "energy_above_hull_meV_per_atom": 43, "magnetic_order": "none"}, "notes_on_the_results": {"on_the_method": {"known_error": "We have no test on bands as narrow as its holes', whose masses depend strongly on the functional, and whose real carriers often hop as small polarons, while in our tests the electrons' masses of 12 semiconductors were 8% off HSE06's."}}, "run_times": {"this_property": ["r²SCAN+rVV10 single point with band energies, 5 runs (15 atoms, 3×3×3 k-mesh): from 9 s (bands at 16 k-points) to 83 s (bands at 320 k-points) on 16 vCPUs, summing to 4.3 min.", "r²SCAN+rVV10 single point with band energies (15 atoms, 3×3×3 k-mesh, bands at 1 k-point): 40 s on 4 vCPUs (AMD EPYC).", "BoltzTraP2, band interpolation and Boltzmann transport (15 atoms, 4 bands, 235 irreducible k-points): 3 s on 4 vCPUs (AMD EPYC).", "Together these used 72 vCPU-minutes."]}}